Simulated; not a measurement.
{"property": "local vibrational modes of a defect", "host": "wurtzite GaN", "formula": "GaN", "defect": "F on a site of N paired with F on a site of N", "symbol": "F_N–F_N", "charge": "+2", "space_group_of_the_host": "P6_3mc", "series": ["Local modes of F on a site of N paired with another defect, in wurtzite GaN", "Local modes of F_N–F_N in wurtzite GaN, by charge", "Local modes of F_N–F_N(+2) across hosts"], "method": "Every value is calculated by DFT, and not measured, in the plane-wave PAW program VASP 6.6.1, and is in the meta-GGA r²SCAN unless it's under another method's name. The cell has 72 sites, on the lattice of r²SCAN in our DFT code, with one mean-value k-point, a cutoff of 500 eV and the PAW files F_GW_new, Ga_d_GW and N_GW_new. Its charge has a uniform background, and its forces no correction for that. Each run began with a rough one in PBEsol, from neutral atoms, whose mismatch in charge can set off a BRMIX warning there. The form and spin that it starts from were the lowest at this charge in HSE06, in a search of many sites, shapes and spins in our DFT code, on an earlier build, in which this charge is stable for some Fermi levels. That leaves out states whose carrier spreads into the host's bands. Such a search misses a lower form in about 4% of cases. r²SCAN relaxed that start, and moved each light atom (F#1 and F#2) by ±0.02 Å along three axes. The other force constants began as the perfect supercell's in r²SCAN, with guessed springs for new bonds. Those that a local mode needs were then calculated, by further moves along it, until at least 95% of it lay along calculated moves. That analysis is by our own code. To compare methods, the screened hybrid HSE06 and the GGAs PBEsol and RPBE were each set to relax the defect in that cell, and to move it there along the highest of those modes, up to three (only the highest of a degenerate set), allowing for a small change in their shape. All keep that one lattice. Each method's own would change its values. There is no dispersion term, spin–orbit coupling, temperature or zero-point expansion of the lattice.", "lab_check": "For modes of heavier atoms, r²SCAN passed a check against 45 measured lines in semiconductors, with none in an oxide. It found no mode for one. Its harmonic values of the rest were 2.0% off on average and 9% at worst, and its changes between defects in one host were 8% off, with the right sign in 269 of the 270 that were over 3%. HSE06 was about 2% off, and PBEsol and RPBE 3 to 4% too low. Over both H and heavier atoms, 45 isotope shifts were 4.6% off. Most of the measured lines were read in abstracts, reviews and tables, and no mode in a gap of the host's bands was among them.", "known_error": "In 95 defects in oxides, nitrides and other crystals with wide gaps, a cell of about twice this size changed local modes by 0.5% on average and 2.6% at most, but for one that relaxed otherwise. A 2×2×2 k-mesh changed those of about 120 defects by 0.2% on average and 3% at most. Harder PAW files at 950 eV changed 115 defects' modes by 0.5% on average and 7% at most. Moving every atom changed three defects' by at most 0.2%. A mode near a band's edge can count as local in one cell and not in another, and one can be missed if it's weakly localised, above all in a gap, or if it lies mostly on a displaced neighbour. Under 1,000 cm⁻¹ HSE06's values, which come from its forces, are now and then rough. ", "definitions": "A local mode here lies outside the perfect crystal's phonon bands (over 1% above their top, or in a gap and 2.5% clear of them), and has at least 30% of its kinetic energy on the light atoms and their neighbours. The defect's other atoms may have modes of their own, which are given apart, and only where they were calculated and lie over 2% above the bands. The point group is that of the atoms within about 3 Å of the defect, to 0.05 Å. Modes that it makes degenerate are given as one, at their mean, since the cell's shape and its k-points can split them, and can lower the point group too. Wavenumbers are harmonic unless they're called anharmonic, and are for each element's commonest isotope. Whether a mode shows in infrared absorption or Raman scattering isn't calculated. A light atom's force constants and own wavenumbers are with every other atom held, along its three principal axes, and aren't lines of a spectrum. Its quartiles are those of the wavenumbers among which its kinetic energy along that axis is shared once all atoms move. Inside the host's bands these are rough, since they rest mostly on the perfect crystal's force constants, and are no sharp lines. A small v is a vacancy.", "notes": ["HSE06 has no value for a mode that may mix strongly with others in that method, or that it found unstable.", "RPBE has no value for a mode that may mix strongly with others in that method, or that it found unstable."], "structure_in_r²SCAN": {"shape": "One F lies between the sites, with 3 Ga at 2.02 to 2.11 Å, 1 N at 2.50 Å and 1 F at 2.51 Å. One F lies on a 4-fold site of N, with 3 Ga at 2.05 to 2.14 Å and 1 F at 2.51 Å. A 4-fold site of N is empty, 1.17 Å from the F and 3.41 Å from the F. Those two atoms are 2.51 Å apart. Of the host's other atoms, these have drawn together: Ga–Ga from 3.18 to 2.45 Å.", "point_group": "C1", "atoms_Å": {"F#1": "0.000 0.000 0.000", "F#2": "1.590 1.905 0.373", "Ga#3": "1.389 -0.852 1.199", "Ga#4": "3.316 2.695 1.141", "Ga#5": "-0.048 -1.040 -1.787", "Ga#6": "-1.794 -0.015 1.115", "Ga#7": "-0.224 2.700 1.123", "Ga#8": "1.544 1.677 -1.756", "N#9": "-1.722 1.766 0.424"}, "largest_force_left_eV/Å": 0.01}, "electrons_in_r²SCAN": {"net_spin_μB": 0, "least_gap_within_one_spin_at_the_k_point_eV": 2.6, "energies_of_other_net_spins_above_it_unrelaxed_eV": {"2 μB": 2.61}}, "top_of_the_host's_phonon_bands_in_r²SCAN": "742 cm⁻¹, from the force constants of a perfect cell of 156 sites. Those lack the long-range field of the longest longitudinal optical waves, which may lie higher, or in a gap. Without that field a gap among the optical bands can also close, and a mode in it then isn't listed.", "local_modes": [{"r²SCAN_wavenumber_cm⁻¹": 379, "degeneracy": 1, "lies": "in the gap between the host's phonon bands, from 342 to 538 cm⁻¹", "shares_of_its_kinetic_energy": {"F#1": 0.59, "Ga#3": 0.11, "F#2": 0.08, "Ga#6": 0.04}, "moves_for_a_longest_of_1": {"F#1": "-0.44 0.83 -0.33", "F#2": "-0.27 -0.24 -0.09", "Ga#3": "0.14 -0.13 0.12", "Ga#4": "0.03 0.04 0.01", "Ga#5": "0.01 -0.07 -0.05", "Ga#6": "-0.06 -0.10 0.07", "Ga#7": "0.04 0.07 0.03", "Ga#8": "0.03 0.03 -0.03", "N#9": "-0.14 0.11 0.08"}, "changes_of_bonds_with_those_moves": {"F#1–Ga#3": 1.07, "F#1–Ga#5": 0.21, "F#1–Ga#6": -0.11, "F#1–N#9": -0.65, "F#1–F#2": -0.67, "F#2–Ga#4": 0.4, "F#2–Ga#7": -0.11}, "direction_of_F#1's_move": "71° from the c axis", "by_method_cm⁻¹": {"r²SCAN": 379, "HSE06": 372, "PBEsol": 363, "RPBE": 380}, "methods'_range_as_%_of_their_mean": 4.7}, {"r²SCAN_wavenumber_cm⁻¹": 352, "degeneracy": 1, "lies": "in the gap between the host's phonon bands, from 342 to 538 cm⁻¹", "shares_of_its_kinetic_energy": {"F#2": 0.38, "F#1": 0.12, "Ga#4": 0.04}, "moves_for_a_longest_of_1": {"F#1": "-0.47 -0.05 -0.33", "F#2": "0.74 0.57 0.36", "Ga#3": "0.05 0.01 0.05", "Ga#4": "-0.10 -0.07 -0.12", "Ga#5": "0.06 -0.09 0.03", "Ga#6": "0.03 0.01 0.06", "Ga#7": "0.00 -0.04 -0.10", "Ga#8": "-0.05 0.08 0.03"}, "changes_of_bonds_with_those_moves": {"F#1–Ga#3": 0.56, "F#1–Ga#5": -0.3, "F#1–Ga#6": -0.22, "F#1–N#9": -0.22, "F#1–F#2": 1.34, "F#2–Ga#4": -1.14, "F#2–Ga#7": 0.24, "F#2–Ga#8": 0.4}, "direction_of_F#2's_move": "69° from the c axis", "by_method_cm⁻¹": {"r²SCAN": 352, "PBEsol": 340}, "methods'_range_as_%_of_their_mean": 3.7}], "light_atoms_in_r²SCAN": [{"atom": "F#1", "neighbours_Å": {"Ga#3": 2.023, "Ga#5": 2.068, "Ga#6": 2.113, "N#9": 2.503, "F#2": 2.509}, "principal_axes": [{"axis": "-0.64 0.72 -0.27", "force_constant_eV/Å²": 9.68, "own_wavenumber_cm⁻¹": 372, "quartiles_cm⁻¹": [350, 380, 380]}, {"axis": "-0.20 0.18 0.96", "force_constant_eV/Å²": 5.72, "own_wavenumber_cm⁻¹": 286, "quartiles_cm⁻¹": [250, 280, 290]}, {"axis": "0.74 0.67 0.03", "force_constant_eV/Å²": 3.33, "own_wavenumber_cm⁻¹": 218, "quartiles_cm⁻¹": [130, 180, 240]}]}, {"atom": "F#2", "neighbours_Å": {"Ga#4": 2.048, "Ga#7": 2.118, "Ga#8": 2.141, "F#1": 2.509}, "principal_axes": [{"axis": "-0.81 -0.49 -0.32", "force_constant_eV/Å²": 7.68, "own_wavenumber_cm⁻¹": 332, "quartiles_cm⁻¹": [320, 350, 350]}, {"axis": "-0.53 0.39 0.75", "force_constant_eV/Å²": 4.61, "own_wavenumber_cm⁻¹": 257, "quartiles_cm⁻¹": [240, 250, 260]}, {"axis": "0.24 -0.78 0.58", "force_constant_eV/Å²": 3.6, "own_wavenumber_cm⁻¹": 227, "quartiles_cm⁻¹": [180, 220, 250]}]}], "bonds_by_method_Å": {"mean from F#1 to Ga#3 and Ga#5": {"r²SCAN": 2.045, "HSE06": 2.051, "PBEsol": 2.051, "RPBE": 2.057}, "mean from F#2 to Ga#4 and Ga#7": {"r²SCAN": 2.083, "HSE06": 2.089, "PBEsol": 2.093, "RPBE": 2.098}}, "host_crystal": {"primitive_cell_Å": ["3.1839 0.0000 0.0000", "-1.5920 2.7574 0.0000", "0.0000 0.0000 5.1846"], "supercell_matrices": {"72 sites": [[-2, 1, 1], [2, -1, 1], [3, 3, 1]]}}, "run_times": ["r²SCAN relaxation, force constants and local modes, in VASP, in the small cell (72 atoms): 4,603 s on 16 vCPUs (AMD EPYC).", "HSE06 relaxation and displacements, in VASP, in the small cell (72 atoms): 3,286 s on 32 vCPUs (AMD EPYC).", "PBEsol relaxation and displacements, in VASP, in the small cell (72 atoms): 497 s on 16 vCPUs (AMD EPYC).", "RPBE relaxation and displacements, in VASP, in the small cell (72 atoms): 601 s on 16 vCPUs (AMD EPYC).", "r²SCAN single point at another spin, in VASP, in the small cell (72 atoms): 216 s on 16 vCPUs (AMD EPYC)."]}